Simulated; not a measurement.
{"material": "R3m MoS₂(0001) on F-43m AlAs(110)", "family": "junctions of semiconductors and insulators", "design": {"substrate": "AlAs", "film": "MoS2 R3m", "fit": 1}, "method": "One abrupt interface between two stoichiometric slabs in vacuum, at 0 K, with the film strained to the substrate. Indices are on the axes of each space group's standard setting. Each crystal was relaxed beforehand in r²SCAN+rVV10 in VASP. The learned potential PET-MAD ranked its faces and endings, and with D3 chose the arrangement, and but for magnetic metals and some other magnets set the film's thinning and inner displacements and each slab's far face, which DFT holds as they are. r²SCAN+rVV10 in our DFT code (PAW, 480 eV, dipole correction) relaxed up to 6 Å on each side of the interface, and the same atoms of each slab alone, for up to three pairs of endings. The values are those of the pair with the highest work of separation less the cost of its two cuts, which is the potential's less what the bare slabs gain in DFT. Band edges are those of the unstrained bulk crystals in HSE06, plus any spin–orbit shift from r²SCAN in VASP, lined up by the atoms' potentials in each slab's middle, and followed to the interface along any field there.", "check_against_measurements": {"summary": "The valence offsets were compared with published measurements on 103 pairs, whatever face was measured, and the conduction offsets on 40, many of them derived from measured gaps. They were 0.91 and 0.93 eV off (root mean square). Half of the valence offsets were within 0.38 eV, but 19 missed by over 1 eV, and the worst by 3.9 eV. Sorted afterwards, those with a face that is said to be made neutral by a partly filled plane, or with a warning of a field, did no better than predicting no change, and those with a gap of over 6 eV were about 1.2 eV off. The work and the dipole are unchecked. About a fifth of the library was added after this comparison: most of its magnets, ordered alloys and semimetals, every crystal of over 24 atoms, and those with Pr, Nd or a noble gas.", "properties": {"valence offset": {"bar": "missed, with a mean error in a change of 0.92 eV, against a bar of 0.35 and 1.76 for predicting no change", "least_change_taken_as_resolved": "0.95 eV"}, "conduction offset": {"bar": "missed, with a mean error in a change of 0.70 eV, against a bar of 0.35 and 1.42 for predicting no change", "least_change_taken_as_resolved": "0.95 eV"}}}, "known_limit": "Our DFT code often warns that a k-mesh, which is shifted off Γ, lacks the crystal's symmetry. For 107 bulk crystals with that warning, the HSE06 gaps were within 0.1 eV of VASP's. Its effect on the slabs is untested.", "warnings": ["Nothing tests how far the two crystals would react in time, or whether this interface could be grown. Other faces, endings or oxygen contents can give very different values."], "substrate": {"formula": "AlAs", "space_group": "F-43m", "lattice_lengths_A": [5.667, 5.667, 5.667], "face": "(110)", "cells_in_the_ending": 1, "outer_planes_before_relaxing": "AlAs, AlAs at 2.0 Å", "on_the_relaxed_bare_face": "each element's outermost atom lies at a depth of 0.0 Å for As and 0.7 Å for Al", "hse06_gap_eV": 1.98, "r2scan_rvv10_gap_without_spin_orbit_coupling_eV": 1.76, "spin_orbit_coupling_included": true, "bare_ionisation_energy_eV": 5.74, "bare_electron_affinity_eV": 3.76}, "film": {"formula": "MoS2", "space_group": "R3m", "lattice_lengths_A": [3.178, 3.178, 18.608], "face": "(0001)", "cells_in_the_ending": 1, "outer_planes_before_relaxing": "S, Mo at 1.6 Å", "on_the_relaxed_bare_face": "each element's outermost atom lies at a depth of 0.0 Å for S and 1.5 Å for Mo", "note": "The lattice lengths are the unstrained crystal's, and the bare levels the strained film's.", "hse06_gap_eV": 1.41, "r2scan_rvv10_gap_without_spin_orbit_coupling_eV": 1.02, "spin_orbit_coupling_included": true, "bare_ionisation_energy_eV": 5.83, "bare_electron_affinity_eV": 4.42}, "fit": "10 cells of MoS₂(0001) on 4 of AlAs(110), with [10-10] along [001], in 90.8 Å² and 192 atoms; the film is strained by +3.0% and +0.9% in the plane and −0.7% along its normal", "values": {"valence_offset_eV": 0.05, "conduction_offset_eV": -0.52, "work_of_separation_J_per_m2": 0.25, "shortest_distance_across_A": 3.44, "interface_dipole_eV": 0.14, "alignment": "between types I and II, as the two valence edges are nearly level"}, "standard_errors": {}, "definitions": {"valence_offset_eV": "The film's valence edge less the substrate's.", "conduction_offset_eV": "The film's conduction edge less the substrate's.", "work_of_separation_J_per_m2": "The energy to part the interface into two relaxed slabs, with the film still strained.", "shortest_distance_across_A": "The shortest distance between an atom of the substrate and one of the film.", "interface_dipole_eV": "How far joining raises the film's levels against the substrate's, from where a common vacuum level puts them."}, "search": ["the learned potential PET-MAD, with D3's dispersion, relaxed 32 placings, and has a work of separation of 0.23 J/m² for this one", "AlAs ends, before relaxing and in one cell of its face, in AlAs, AlAs at 2.0 Å", "MoS₂ ends, before relaxing and in one cell of its face, in S, Mo at 1.6 Å"], "other_endings": [], "bonding": "shortest distance across 3.44 Å (S–As, the film's atom first); contacts within 1.17 times their covalent radii and 0.7 Å of both atoms' shortest: none", "structure": {"cell_A": [[0.0, 5.667, 0.0], [-16.029, 0.0, 0.0], [0.0, 0.0, 56.0]], "symbols": "Al As Al As Al As Al As Al As Al As Al As Al As Al As Al As Al As Al As Al As Al As Al As Al As Al As Al As Al As Al As Al As Al As Al As Al As Al As Al As Al As Al As Al As Al As Al As Al As Al As Al As Al As Al As S Mo S S Mo S S Mo S S Mo S S Mo S S Mo S S Mo S S Mo S S Mo S S Mo S S Mo S S Mo S S Mo S S Mo S S Mo S S Mo S S Mo S S Mo S S Mo S S Mo S S Mo S S Mo S S Mo S S Mo S S Mo S S Mo S S Mo S S Mo S S Mo S S Mo S S Mo S S Mo S S Mo S S Mo S S Mo S S Mo S S Mo S S Mo S S Mo S S Mo S", "substrate_atoms": 72, "positions_from_the_learned_potential_A": [[-12.03, 5.24, 8.17], [-10.02, 4.08, 7.49], [-10.02, 2.85, 9.61], [-12.02, 1.43, 9.72], [-12.02, 5.65, 11.73], [-10.02, 4.22, 11.69], [-10.02, 2.83, 13.71], [-12.02, 1.42, 13.71], [-12.02, 0.0, 15.71], [-10.02, 4.25, 15.71], [-10.02, 2.83, 17.72], [-12.02, 1.42, 17.72], [-12.02, 5.66, 19.7], [-10.02, 4.23, 19.73], [-10.02, 2.85, 21.8], [-12.02, 1.43, 21.71], [-12.02, 5.26, 23.28], [-10.02, 4.08, 23.91], [-8.02, 5.24, 8.17], [-6.01, 4.08, 7.49], [-6.01, 2.85, 9.61], [-8.02, 1.43, 9.72], [-8.01, 5.65, 11.73], [-6.01, 4.22, 11.69], [-6.01, 2.83, 13.71], [-8.01, 1.42, 13.71], [-8.01, 0.0, 15.71], [-6.01, 4.25, 15.71], [-6.01, 2.83, 17.72], [-8.01, 1.42, 17.72], [-8.02, 5.66, 19.7], [-6.01, 4.23, 19.73], [-6.01, 2.85, 21.79], [-8.01, 1.43, 21.71], [-8.01, 5.26, 23.29], [-6.01, 4.08, 23.91], [-4.01, 5.24, 8.17], [-2.01, 4.08, 7.49], [-2.0, 2.85, 9.61], [-4.01, 1.43, 9.72], [-4.01, 5.65, 11.73], [-2.0, 4.22, 11.69], [-2.0, 2.83, 13.71], [-4.01, 1.42, 13.71], [-4.01, 0.0, 15.71], [-2.0, 4.25, 15.71], [-2.0, 2.83, 17.72], [-4.01, 1.42, 17.72], [-4.01, 5.65, 19.7], [-2.0, 4.23, 19.73], [-2.0, 2.85, 21.79], [-4.01, 1.43, 21.7], [-4.0, 5.25, 23.27], [-2.0, 4.07, 23.92], [-0.0, 5.24, 8.17], [-14.03, 4.08, 7.49], [-14.02, 2.85, 9.61], [-0.0, 1.43, 9.72], [-16.03, 5.65, 11.73], [-14.02, 4.22, 11.69], [-14.03, 2.83, 13.71], [0.0, 1.42, 13.71], [0.0, 0.0, 15.71], [-14.03, 4.25, 15.71], [-14.03, 2.83, 17.72], [-16.03, 1.42, 17.72], [-16.03, 5.65, 19.7], [-14.02, 4.23, 19.73], [-14.03, 2.85, 21.79], [-0.0, 1.42, 21.7], [-0.0, 5.25, 23.27], [-14.03, 4.08, 23.91], [-13.18, 2.59, 48.51], [-13.18, 4.48, 46.97], [-13.18, 2.59, 45.43], [-11.58, 1.63, 42.41], [-11.58, 3.52, 40.87], [-11.58, 1.63, 39.33], [-11.58, 3.52, 36.25], [-13.18, 2.57, 34.71], [-11.58, 3.52, 33.17], [-13.18, 2.57, 30.15], [-13.18, 4.45, 28.6], [-13.17, 2.56, 27.07], [-0.36, 2.59, 48.51], [-0.36, 4.48, 46.97], [-0.36, 2.59, 45.43], [-14.78, 1.63, 42.41], [-14.78, 3.52, 40.87], [-14.78, 1.63, 39.33], [-14.78, 3.52, 36.25], [-0.35, 2.57, 34.71], [-14.78, 3.52, 33.17], [-0.36, 2.58, 30.15], [-0.36, 4.46, 28.61], [-0.35, 2.57, 27.06], [-14.78, 5.43, 48.51], [-14.78, 1.64, 46.97], [-14.78, 5.43, 45.43], [-13.18, 4.46, 42.41], [-13.18, 0.68, 40.87], [-13.18, 4.46, 39.33], [-13.18, 0.68, 36.25], [-14.78, 5.4, 34.71], [-13.18, 0.69, 33.17], [-14.78, 5.41, 30.15], [-14.78, 1.62, 28.61], [-14.79, 5.41, 27.07], [-3.56, 2.59, 48.51], [-3.56, 4.48, 46.97], [-3.56, 2.59, 45.43], [-1.96, 1.63, 42.41], [-1.96, 3.52, 40.87], [-1.96, 1.63, 39.33], [-1.96, 3.52, 36.25], [-3.56, 2.57, 34.71], [-1.96, 3.52, 33.17], [-3.56, 2.58, 30.15], [-3.56, 4.46, 28.61], [-3.57, 2.57, 27.06], [-1.96, 5.43, 48.51], [-1.96, 1.64, 46.97], [-1.96, 5.43, 45.43], [-0.36, 4.46, 42.41], [-0.35, 0.68, 40.87], [-0.36, 4.46, 39.33], [-0.36, 0.68, 36.25], [-1.96, 5.4, 34.71], [-0.36, 0.69, 33.17], [-1.96, 5.41, 30.15], [-1.96, 1.63, 28.61], [-1.96, 5.42, 27.08], [-6.77, 2.59, 48.51], [-6.77, 4.48, 46.97], [-6.77, 2.59, 45.43], [-5.16, 1.63, 42.41], [-5.16, 3.52, 40.87], [-5.16, 1.63, 39.33], [-5.16, 3.52, 36.25], [-6.77, 2.57, 34.71], [-5.16, 3.52, 33.17], [-6.77, 2.57, 30.15], [-6.77, 4.45, 28.6], [-6.78, 2.56, 27.07], [-5.16, 5.43, 48.51], [-5.16, 1.64, 46.97], [-5.16, 5.43, 45.43], [-3.56, 4.46, 42.41], [-3.56, 0.68, 40.87], [-3.56, 4.46, 39.33], [-3.56, 0.68, 36.25], [-5.16, 5.4, 34.71], [-3.56, 0.69, 33.17], [-5.17, 5.4, 30.14], [-5.17, 1.62, 28.61], [-5.16, 5.41, 27.07], [-9.97, 2.59, 48.51], [-9.97, 4.48, 46.97], [-9.97, 2.59, 45.43], [-8.37, 1.63, 42.41], [-8.37, 3.52, 40.87], [-8.37, 1.63, 39.33], [-8.37, 3.52, 36.25], [-9.97, 2.57, 34.71], [-8.37, 3.52, 33.17], [-9.97, 2.57, 30.15], [-9.97, 4.44, 28.6], [-9.97, 2.55, 27.08], [-8.37, 5.43, 48.51], [-8.37, 1.64, 46.97], [-8.37, 5.43, 45.43], [-6.77, 4.46, 42.41], [-6.77, 0.68, 40.87], [-6.77, 4.46, 39.33], [-6.77, 0.68, 36.25], [-8.37, 5.4, 34.71], [-6.77, 0.69, 33.17], [-8.37, 5.39, 30.14], [-8.37, 1.61, 28.61], [-8.37, 5.4, 27.06], [-11.58, 5.43, 48.51], [-11.58, 1.64, 46.97], [-11.58, 5.43, 45.43], [-9.97, 4.46, 42.41], [-9.97, 0.68, 40.87], [-9.97, 4.46, 39.33], [-9.97, 0.68, 36.25], [-11.58, 5.4, 34.71], [-9.97, 0.69, 33.17], [-11.58, 5.39, 30.15], [-11.58, 1.61, 28.62], [-11.58, 5.4, 27.06]], "relaxed_positions_A": [[-12.03, 5.24, 8.17], [-10.02, 4.08, 7.49], [-10.02, 2.85, 9.61], [-12.02, 1.43, 9.72], [-12.02, 5.65, 11.73], [-10.02, 4.22, 11.69], [-10.02, 2.83, 13.71], [-12.02, 1.42, 13.71], [-12.02, 0.0, 15.71], [-10.02, 4.25, 15.71], [-10.02, 2.83, 17.72], [-12.02, 1.42, 17.72], [-12.02, 5.66, 19.7], [-10.02, 4.23, 19.74], [-10.02, 2.85, 21.8], [-12.02, 1.42, 21.71], [-12.02, 5.26, 23.29], [-10.02, 4.08, 23.92], [-8.02, 5.24, 8.17], [-6.01, 4.08, 7.49], [-6.01, 2.85, 9.61], [-8.02, 1.43, 9.72], [-8.01, 5.65, 11.73], [-6.01, 4.22, 11.69], [-6.01, 2.83, 13.71], [-8.01, 1.42, 13.71], [-8.01, 0.0, 15.71], [-6.01, 4.25, 15.71], [-6.01, 2.83, 17.72], [-8.01, 1.42, 17.72], [-8.02, 5.66, 19.7], [-6.01, 4.23, 19.74], [-6.01, 2.85, 21.8], [-8.02, 1.42, 21.71], [-8.01, 5.26, 23.29], [-6.01, 4.07, 23.92], [-4.01, 5.24, 8.17], [-2.01, 4.08, 7.49], [-2.0, 2.85, 9.61], [-4.01, 1.43, 9.72], [-4.01, 5.65, 11.73], [-2.0, 4.22, 11.69], [-2.0, 2.83, 13.71], [-4.01, 1.42, 13.71], [-4.01, 0.0, 15.71], [-2.0, 4.25, 15.71], [-2.0, 2.83, 17.72], [-4.01, 1.42, 17.72], [-4.01, 5.66, 19.7], [-2.0, 4.23, 19.74], [-2.0, 2.85, 21.8], [-4.01, 1.43, 21.71], [-4.0, 5.26, 23.28], [-2.0, 4.07, 23.93], [-0.0, 5.24, 8.17], [-14.03, 4.08, 7.49], [-14.02, 2.85, 9.61], [-0.0, 1.43, 9.72], [-16.03, 5.65, 11.73], [-14.02, 4.22, 11.69], [-14.03, 2.83, 13.71], [0.0, 1.42, 13.71], [0.0, 0.0, 15.71], [-14.03, 4.25, 15.71], [-14.03, 2.83, 17.72], [-16.03, 1.42, 17.72], [-16.03, 5.66, 19.7], [-14.03, 4.23, 19.74], [-14.02, 2.85, 21.8], [0.0, 1.43, 21.71], [-0.0, 5.25, 23.28], [-14.03, 4.07, 23.92], [-13.18, 2.62, 48.55], [-13.18, 4.51, 47.01], [-13.18, 2.63, 45.47], [-11.58, 1.66, 42.44], [-11.58, 3.55, 40.9], [-11.58, 1.66, 39.36], [-11.58, 3.55, 36.28], [-13.18, 2.6, 34.74], [-11.58, 3.55, 33.2], [-13.18, 2.58, 30.15], [-13.18, 4.45, 28.6], [-13.18, 2.56, 27.08], [-0.36, 2.62, 48.55], [-0.36, 4.51, 47.01], [-0.36, 2.63, 45.47], [-14.78, 1.66, 42.44], [-14.78, 3.55, 40.9], [-14.78, 1.66, 39.36], [-14.78, 3.55, 36.28], [-0.36, 2.6, 34.74], [-14.78, 3.55, 33.2], [-0.36, 2.58, 30.15], [-0.36, 4.46, 28.61], [-0.36, 2.58, 27.08], [-14.78, 5.46, 48.55], [-14.78, 1.67, 47.01], [-14.78, 5.46, 45.47], [-13.18, 4.49, 42.44], [-13.18, 0.71, 40.9], [-13.18, 4.49, 39.36], [-13.18, 0.72, 36.28], [-14.78, 5.43, 34.74], [-13.18, 0.72, 33.2], [-14.78, 5.41, 30.15], [-14.78, 1.63, 28.62], [-14.79, 5.42, 27.08], [-3.56, 2.62, 48.55], [-3.56, 4.51, 47.01], [-3.56, 2.63, 45.47], [-1.96, 1.66, 42.44], [-1.96, 3.55, 40.9], [-1.96, 1.66, 39.36], [-1.96, 3.55, 36.28], [-3.56, 2.6, 34.74], [-1.96, 3.55, 33.2], [-3.56, 2.58, 30.15], [-3.56, 4.46, 28.61], [-3.56, 2.58, 27.08], [-1.96, 5.46, 48.55], [-1.96, 1.67, 47.01], [-1.96, 5.46, 45.47], [-0.36, 4.49, 42.44], [-0.36, 0.71, 40.9], [-0.36, 4.49, 39.36], [-0.36, 0.72, 36.28], [-1.96, 5.43, 34.74], [-0.36, 0.72, 33.2], [-1.96, 5.41, 30.15], [-1.96, 1.64, 28.62], [-1.96, 5.43, 27.09], [-6.77, 2.62, 48.55], [-6.77, 4.51, 47.01], [-6.77, 2.63, 45.47], [-5.17, 1.66, 42.44], [-5.17, 3.55, 40.9], [-5.17, 1.66, 39.36], [-5.17, 3.55, 36.28], [-6.77, 2.6, 34.74], [-5.17, 3.55, 33.2], [-6.77, 2.58, 30.15], [-6.77, 4.45, 28.6], [-6.77, 2.56, 27.08], [-5.17, 5.46, 48.55], [-5.17, 1.67, 47.01], [-5.17, 5.46, 45.47], [-3.56, 4.49, 42.44], [-3.56, 0.71, 40.9], [-3.56, 4.49, 39.36], [-3.56, 0.72, 36.28], [-5.17, 5.43, 34.74], [-3.56, 0.72, 33.2], [-5.17, 5.41, 30.14], [-5.17, 1.63, 28.62], [-5.16, 5.42, 27.08], [-9.97, 2.62, 48.55], [-9.98, 4.51, 47.01], [-9.97, 2.63, 45.47], [-8.37, 1.66, 42.44], [-8.37, 3.55, 40.9], [-8.37, 1.66, 39.36], [-8.37, 3.55, 36.28], [-9.97, 2.6, 34.74], [-8.37, 3.55, 33.2], [-9.97, 2.57, 30.15], [-9.98, 4.45, 28.6], [-9.97, 2.56, 27.08], [-8.37, 5.46, 48.55], [-8.37, 1.67, 47.01], [-8.37, 5.46, 45.47], [-6.77, 4.49, 42.44], [-6.77, 0.71, 40.9], [-6.77, 4.49, 39.36], [-6.77, 0.72, 36.28], [-8.37, 5.43, 34.74], [-6.77, 0.72, 33.2], [-8.37, 5.4, 30.14], [-8.37, 1.62, 28.62], [-8.37, 5.41, 27.06], [-11.58, 5.46, 48.55], [-11.58, 1.67, 47.01], [-11.58, 5.46, 45.47], [-9.97, 4.49, 42.44], [-9.97, 0.71, 40.9], [-9.97, 4.49, 39.36], [-9.97, 0.72, 36.28], [-11.58, 5.43, 34.74], [-9.97, 0.72, 33.2], [-11.58, 5.4, 30.14], [-11.58, 1.62, 28.62], [-11.58, 5.41, 27.07]], "largest_force_eV_per_A": 0.019}, "run_times": ["structure search with the learned potential PET-MAD and D3 (192 atoms): 330 s on 16 vCPUs (AMD EPYC).", "r²SCAN+rVV10 potentials and edges of a bulk crystal in our DFT code, 2 runs (2 to 3 atoms): 4 to 9 s each on 16 vCPUs (AMD EPYC).", "HSE06 band edges of a bulk crystal in our DFT code, 2 runs (2 to 3 atoms): 6 to 17 s each on 16 vCPUs (AMD EPYC).", "r²SCAN+rVV10 relaxation of a slab in our DFT code, 3 runs (72 to 192 atoms): 48 to 456 s each on 16 vCPUs (AMD EPYC).", "r²SCAN+rVV10 single point of a slab in our DFT code, 3 runs (72 to 192 atoms): 55 to 235 s each on 16 vCPUs (AMD EPYC, Intel Xeon)."]}